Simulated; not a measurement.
{"property": "how strain changes a point defect's energies", "host": "monoclinic ZrO2", "formula": "ZrO2", "defect": "an interstitial F", "symbol": "F_i", "method": "Plane-wave PAW DFT, in a supercell of 144 sites with one k-point away from Γ, Gaussian smearing of 0.01 eV and no symmetry, at 0 K and without vibrations, dispersion or spin–orbit coupling. Each charge starts from its own lowest site, structure and spin, which a search of many sites, rebonded shapes and random moves had found in r²SCAN and HSE06, without strain and with an older build. HSE06 relaxed the atoms to 0.005 eV/Å without strain, and to 0.01 at each strain of the series. DD-r²SCAN and r²SCAN each moved the atoms again, without strain. Each method has its own lattice and elastic constants, and its cutoff's middle is 510 eV in HSE06, 570 eV in DD-r²SCAN and 570 eV in r²SCAN. DD-r²SCAN is a dielectric-dependent global hybrid on r²SCAN, whose 20.6% of exact exchange is the inverse of r²SCAN's optical permittivity. Each relaxed cell was searched for lower electronic states. A strained one starts from the unstrained structure and magnetic order, so another form may come lower under strain. Dipoles come from the stress less the perfect supercell's, averaged over the defect's own symmetry. Charged formation energies have Kumagai and Oba's correction, with r²SCAN's static permittivity and its slope in the strain. Their dipoles take the band edge's own slope, in place of the program's estimated offset.", "known_error": "Against measurements, and as a share of their mean size, HSE06 missed the volumes of 12 dopants in Si, Ge, GaAs and diamond by 20% on average, the pressure shifts of 16 levels in Si, Ge, GaAs and InP by 19%, and the traceless dipoles of 6 defects in Si and diamond by 26%, with every clear sign right. Most of those levels' shifts are largely the band's own. No other host was checked, and so no oxide or nitride.", "definitions": "Strain and stress are positive in tension. The conventional cell's a lies along x and its b in the plane of x and y, and tensors are listed as xx, yy, zz, yz, xz and xy. The elastic dipole is minus the formation energy's slope in the strain, with the atoms' chemical potentials fixed. The relaxation volume is that energy's slope in the pressure, where 1 Å³ is 6.24 meV/GPa. It's the crystal's change of volume at a fixed number of sites. An atom's listed neighbours are only its nearest, and may leave out bonds that are over about a tenth longer. A charged defect's values depend on where its electrons go, and have the Fermi level tied to the valence band's top unless they name the conduction band. Where a strain splits either edge, dipoles and slopes take its mean, while the series takes the highest valence state and the lowest conduction one. Under biaxial strain the crystal is a film on the named plane with a free face, and under uniaxial stress a bar along the named direction with free sides, both by linear elasticity. The values hold only for the printed form and its copies under the host's symmetry. Any form on an unlike site or along an unlike bond wasn't strained, though it can lie close in energy and have slopes of the other sign.", "notes": ["By the search it can also take the charge 0 and +1, at which it wasn't strained.", "At a biaxial strain of +2% in HSE06, the charge -1 may have changed its form, as an atom moved 0.31 Å."], "host_crystal": {"space_group": "P2_1/c", "a_b_c_Å": {"HSE06": [5.15, 5.197, 5.323], "DD-r²SCAN": [5.135, 5.199, 5.305], "r²SCAN": [5.153, 5.225, 5.33]}, "β_in_HSE06_degrees": 99.6, "volume_per_atom_Å3": {"HSE06": 11.71, "DD-r²SCAN": 11.65, "r²SCAN": 11.8}, "bulk_modulus_GPa": {"HSE06": 203, "DD-r²SCAN": 185, "r²SCAN": 176}, "elastic_constants_in_HSE06_GPa": {"C11": 344, "C12": 177, "C13": 107, "C15": 45, "C22": 393, "C23": 170, "C25": -6, "C33": 293, "C35": 1, "C44": 87, "C46": -10, "C55": 92, "C66": 130}, "band_gap_eV": {"HSE06": 5.3, "DD-r²SCAN": 6.02, "r²SCAN": 4.15}, "gap_under_pressure_meV_per_GPa": {"HSE06": -3.6, "DD-r²SCAN": 1.9, "r²SCAN": 0.8}, "dipole_to_add_per_unit_charge_for_the_conduction_band_in_HSE06_eV": [0.1, 3.7, -3.5, 0.0, -2.1, 0.0]}, "states": [{"charge": -1, "net_spin_μB": 0, "structure_in_HSE06": {"point_group_within_0.1_Å": "1", "in_words": "One F lies between the sites, with 2 Zr at 2.16 to 2.28 Å, 5 O at 2.27 to 2.51 Å and 1 Zr at 2.48 Å. One O has 3 Zr at 2.07 to 2.12 Å and 1 F at 2.27 Å, and lies 0.62 Å from a site of O, which in the perfect crystal has 3 neighbours at a mean 2.08 Å. The host's other largest moves are O by 0.39 Å.", "nearest_atoms_Å": ["O -0.44 -0.56 0.89", "F 0.44 0.56 -0.89", "Zr 0.95 -1.57 -0.27", "Zr -1.77 0.92 0.21", "Zr 0.58 0.46 2.45", "Zr 1.42 0.52 -2.81", "O 2.23 2.06 -1.48", "O 0.40 -1.25 -2.35", "O -0.81 2.62 -0.46", "O 2.66 -0.55 -1.21"]}, "Bader_charges_and_volumes_in_HSE06": "F -0.81 e and 10.0 Å³; O -1.31 e and 11.6 Å³; the perfect host's O -1.36 e and 12.7 Å³; the perfect host's Zr +2.73 e and 9.8 Å³", "elastic_dipole_eV": {"HSE06": [2.8, 3.1, 2.7, 0.5, 1.4, 1.6], "DD-r²SCAN": [3.3, 1.8, 5.5, 0.4, 1.7, 1.5], "r²SCAN": [3.4, 1.9, 5.6, 0.3, 1.5, 1.5]}, "relaxation_volume_Å3": {"HSE06": 2.0, "DD-r²SCAN": 3.5, "r²SCAN": 3.8}, "relaxation_volume_with_the_Fermi_level_at_the_conduction_band_Å3": {"HSE06": 2.6, "DD-r²SCAN": 3.2, "r²SCAN": 3.7}, "slopes_of_the_formation_energy": {"meV_per_%_of_biaxial_strain": {"(0 0 1)": {"HSE06": -28, "DD-r²SCAN": 11, "r²SCAN": 8}}, "meV_per_%_of_strain_under_uniaxial_stress": {"[1 0 0]": {"HSE06": -5, "DD-r²SCAN": -14, "r²SCAN": -15}}}}], "agreement_of_the_methods": "Each of the defect's volumes and slopes has 3 methods. Of the 4 that aren't close to zero, they differ on the sign of 1 (the biaxial slope for the charge -1 on (0 0 1)), and their range is a median 57% of the largest size.", "series_in_HSE06": {"hydrostatic_pressure": {"volume_change_%": [-1.5, 0.0, 1.5], "pressure_GPa": [2.91, 0.0, -3.05], "band_gap_eV": [5.294, 5.296, 5.311], "charge_-1": {"change_in_formation_energy_meV": [53, 0, -31], "mean_distance_from_F_to_its_2_nearest_Zr_Å": [2.228, 2.219, 2.203]}}, "biaxial_strain_on_(0 0 1)": {"strain_%": [-2.0, -1.0, 0.0, 1.0, 2.0], "stress_GPa": [-8.19, -4.09, 0.0, 3.97, 7.74], "volume_change_per_unit_strain": 1.05, "band_gap_eV": [5.553, 5.396, 5.296, 5.226, 5.17], "rise_of_the_valence_top_beyond_its_mean_slope_meV": [-42, -12, 0, -10, -36], "charge_-1": {"change_in_formation_energy_meV": [103, 35, 0, -30, -76], "mean_distance_from_F_to_its_2_nearest_Zr_Å": [2.246, 2.238, 2.219, 2.186, 2.166]}}, "uniaxial_stress_along_[1 0 0]": {"strain_%": [-1.0, 0.0, 1.0], "stress_GPa": [-2.3, 0.0, 2.43], "volume_change_per_unit_strain": 0.47, "band_gap_eV": [5.296, 5.296, 5.285], "charge_-1": {"change_in_formation_energy_meV": [2, 0, -13], "mean_distance_from_F_to_its_2_nearest_Zr_Å": [2.244, 2.219, 2.185]}}}, "run_times": ["HSE06 relaxation and search for lower states of the perfect supercell, in the DFT code (144 atoms): 37 s on one H200.", "HSE06 relaxation and search for lower states, in the DFT code (145 atoms): 31 s on one H200.", "HSE06 relaxations and searches for lower states under strain of the perfect supercell, in the DFT code, 2 runs (144 atoms): 54 to 107 s each on one H100.", "HSE06 relaxations and searches for lower states under strain of the perfect supercell, in the DFT code (144 atoms): 51 s on one H200.", "HSE06 relaxations and searches for lower states under strain, in the DFT code (145 atoms): 232 s on one H200.", "DD-r²SCAN relaxation and search for lower states of the perfect supercell, in the DFT code (144 atoms): 49 s on one H200.", "DD-r²SCAN relaxation and search for lower states, in the DFT code (145 atoms): 50 s on one H100.", "r²SCAN relaxation and search for lower states of the perfect supercell, in the DFT code (144 atoms): 147 s on 8 vCPUs (AMD EPYC).", "r²SCAN relaxation and search for lower states, in the DFT code (145 atoms): 157 s on 8 vCPUs (AMD EPYC)."]}